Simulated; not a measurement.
{"material": "Fd-3m Co₃O₄(110) on Pnma LaInO₃(100)", "family": "junctions of semiconductors and insulators", "design": {"substrate": "LaInO3", "film": "Co3O4", "fit": 1}, "method": "Our DFT code. r²SCAN+rVV10 with PAW at 480 eV and a dipole correction, on two stoichiometric slabs that meet at one interface, in vacuum. A metal's slab is about 12 Å thick, and another's about 18 to 22 Å, or less in the densest crystals. The learned potential PET-MAD, with D3, thins the strained film, relaxes each slab's far face, and searches the placings of a few stored endings. It moves a magnetic metal, and some other magnets, only as a whole, and those thin as a usual metal does. For up to three pairs of endings, DFT then relaxes up to 6 Å on each side of the interface, with the rest of the film rigid, and the same atoms of each slab alone. The values are those of the pair with the highest work of separation less the cost of its two cuts, which is the potential's less what the bare slabs gain in DFT. Band edges are the unstrained bulk crystals' in HSE06, plus spin–orbit shifts from r²SCAN in VASP where an element is as heavy as Cu (in a magnet, only with Se, Br, Te or I). They are lined up by the atoms' potentials in each slab's middle, and followed to the interface along any field there. Where a metal's carriers enter r²SCAN's own bands, they are read just behind the relaxed atoms. The crystals were relaxed once beforehand in VASP's r²SCAN+rVV10, and PET-MAD ranked their faces.", "check_against_measurements": {"summary": "The valence offsets were compared with published measurements on 103 pairs, whatever face was measured, and the conduction offsets on 40, many of them derived from measured gaps. They were 0.91 and 0.93 eV off (root mean square). Half of the valence offsets were within 0.38 eV, but 19 missed by over 1 eV, and the worst by 3.9 eV. Sorted afterwards, those with a face that is said to be made neutral by a partly filled plane, or with a warning of a field, did no better than predicting no change, and those with a gap of over 6 eV were about 1.2 eV off. The work and the dipole are unchecked. About a fifth of the library was added after this comparison: most of its magnets, ordered alloys and semimetals, every crystal of over 24 atoms, and those with Pr, Nd or a noble gas.", "properties": {"valence offset": {"bar": "missed, with a mean error in a change of 0.92 eV, against a bar of 0.35 and 1.76 for predicting no change", "least_change_taken_as_resolved": "0.95 eV"}, "conduction offset": {"bar": "missed, with a mean error in a change of 0.70 eV, against a bar of 0.35 and 1.42 for predicting no change", "least_change_taken_as_resolved": "0.95 eV"}}}, "known_limit": "Our DFT code often warns that a k-mesh, which is shifted off Γ, lacks the crystal's symmetry. For 107 bulk crystals with that warning, the HSE06 gaps were within 0.1 eV of VASP's. Its effect on the slabs is untested.", "no_result": "The electrons did not reach self-consistency.", "run_times": ["structure search with the learned potential PET-MAD and D3 (182 atoms): 296 s on 16 vCPUs (AMD EPYC).", "r²SCAN+rVV10 potentials and edges of a bulk crystal in our DFT code, 2 runs (14 to 20 atoms): 13 to 15 s each on 16 vCPUs (AMD EPYC).", "HSE06 band edges of a bulk crystal in our DFT code (20 atoms): 16 s on 60 vCPUs (AMD EPYC).", "HSE06 band edges of a bulk crystal in our DFT code (14 atoms): 31 s on 16 vCPUs (AMD EPYC).", "r²SCAN+rVV10 relaxation of a slab in our DFT code, 2 runs (70 to 182 atoms): 112 to 4,924 s each on 16 vCPUs (Intel Xeon).", "r²SCAN+rVV10 single point of a slab in our DFT code (70 atoms): 85 s on 16 vCPUs (Intel Xeon).", "r²SCAN+rVV10 relaxation of a slab in our DFT code, with no result: 4,843 s on 16 vCPUs (Intel Xeon)."]}